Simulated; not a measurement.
{"subject": "Diffusion of C as an interstitial along the coincidence interface of C54 TiSi2(001) with two sheets of graphene", "series": ["Interstitials diffusing along the coincidence interface of C54 TiSi2(001) with two sheets of graphene, in which the moving element changes", "Diffusion of C as an interstitial along interfaces of TiSi2 (C54), in which the liner or cap changes"], "method": "Plane-wave PAW r²SCAN+rVV10, at a cutoff of 390 eV, with no spin–orbit coupling, zero-point energy, tunnelling or entropy. The periodic cell has 111 sites and one defect, 8.2 Å from its images. Its size is fixed, as are the atoms at its second interface, 16.0 Å away through the TiSi2 and 6.6 Å on the other side. The sheets were kept from sliding as a whole. The perfect crystal's cell has 96 sites, and meshes that are about as dense. A learned potential proposed the defect's forms and the hops between them, some of several atoms at once, from 4.5 Å into the TiSi2, where heights are negative, to 1.0 Å beyond the interface. The guest wasn't tried on the sites of the C or inside that, where it may lie lower. An optimiser of ours then relaxed on r²SCAN+rVV10's forces the forms that might be lowest, and the forms and saddles of the lowest routes, aiming at 0.03 eV/Å, on 6 k-points and with a Gaussian smearing of 0.25 eV. Those runs had no spin. For some lesser hop it found only a path that stays under the route's top, and no saddle. Hops in which atoms pass from site to site in a ring round the cell, or that take an antisite about half its width from the rest of the defect, were left out. Each relaxed hop was traced from end to end, in steps that move no atom by more than about 1 Å, so a short one may have no points but its ends and its top. No frequencies were calculated. Each energy is a single point on 41 k-points, with a search for lower electronic states, extrapolated from a smearing of 0.15 eV. There the program solves a few k-points and interpolates to the rest, and the search's trials take a coarser mesh. The other methods are such single points on r²SCAN+rVV10's deciding structures, on 41 k-points, scaled to their own volume of TiSi2: rev-vdW-DF2 (390 eV, lengths × 1.0059) and RPBE+D4 (390 eV, lengths × 0.9936). Lengths, charges and moments are r²SCAN+rVV10's. A route is a chain of hops that carries C on without end, at least partly along the named direction, and its migration barrier is its highest point over that defect's lowest form. Each migration barrier counts from the lowest state in its own cell, so where the interface binds the mover it can have a higher one than the crystal and still carry more.", "known_errors": "In random cases without a gap, a second search, twice as hard and on another potential, changed the easiest direction's value by 0.03 eV on average (2% of the mean value), and by over 0.1 eV in 4 of 32, and the other direction's by 0.02 eV on average (1% of the mean value), and by over 0.1 eV in 3 of 32. In tests, mostly of metals' grain boundaries, a new search in a cell of about twice the area changed the easiest direction's value by 0.15 eV on average (8% of the mean value), and by over 0.1 eV in 7 of 12, and the other direction's by 0.13 eV on average (6% of the mean value), and by over 0.1 eV in 3 of 11. One ordered boundary or interface at 0 K isn't a real one, which is more disordered and has many routes.", "lab_check": "This sort missed its lab check, of activation energies along wires' interfaces. Differences between liners or caps were off by 0.39 eV, or 128% of their measured size. Real liners and caps are often amorphous, and ours are crystals.", "clean_interface": {"method": "r²SCAN+rVV10", "surface_cells_of_wire_and_partner": [1, 4], "angle_between_their_shortest_lattice_vectors_deg": 0.1, "wire_strain_percent": 0, "partner_principal_strains_percent": [-2.8, -3.4], "wire_thickness_A": 16.0, "partner_thickness_A": 6.6, "wire_atoms_in_a_full_layer": 9, "wire_atoms_added_at_the_interface": 0, "wires_outer_layers": [{"atoms": 1, "spacing_from_the_partners_first_layer_A": 2.15}, {"atoms": 8, "spacing_from_the_partners_first_layer_A": 3.26}], "pairs_across_the_interface": {"Si-C": {"shortest_A": 3.19}, "Ti-C": {"shortest_A": 2.44, "within_2.83_A": {"pairs_per_nm2": 10.2, "mean_A": 2.48}}}, "work_of_parting_one_layer_within_the_wire_J_m2": 3.76, "found_by": "learned potentials' searches over translations and the number of the wire's formula units, with the lowest forms relaxed in r²SCAN+rVV10. The orientation and termination were chosen, and the interface was kept sharp.", "antisites": "The clean interface already has Si on a site of the crystal's Ti (2.0 Å from the plane). Sites here are named by their atoms in the clean cell. So a guest or vacancy in such an atom's place is really on the other sublattice, and its binding includes that antisite's removal, while the other element in its place restores the crystal's order."}, "doubts": ["Some of these results are doubtful; see the notes after them."], "in_the_perfect_crystal": [{"defect": "C as an interstitial", "searched": {"PET-MAD": {"starts": 41, "forms": 6, "paths": 176}, "r²SCAN+rVV10": {"forms": 3, "paths": 6, "further_tops_looked_at": 16}}, "forms": [{"form": "A", "C": {"neighbours_A": {"Si": [1.91, 1.91, 2.01, 2.01]}, "next_atom_beyond_those_A": 2.5, "Voronoi_volume_A3": 8.8, "Bader_charge_e": -2.71}, "over_the_lowest_form_eV": {"r²SCAN+rVV10": 0.0}}, {"form": "B", "C": {"neighbours_A": {"Si": [1.85, 1.99, 2.01], "Ti": [1.92]}, "next_atom_beyond_those_A": 2.43, "Voronoi_volume_A3": 9.4, "Bader_charge_e": -2.39}, "over_the_lowest_form_eV": {"r²SCAN+rVV10": 0.92}}], "main_hops": [{"hop": 1, "between_forms": ["B", "B"], "atoms_that_move_A": [["C", 1.35]], "C_at_the_top": {"neighbours_A": {"Si": [1.77], "Ti": [1.88]}, "next_atom_beyond_those_A": 2.29, "Voronoi_volume_A3": 9.7, "Bader_charge_e": -1.85}, "top_over_its_two_ends_eV": {"r²SCAN+rVV10": [0.01, 0.01]}, "top_over_the_lowest_form_eV": {"r²SCAN+rVV10": 0.93}}, {"hop": 2, "between_forms": ["A", "B"], "atoms_that_move_A": [["C", 1.18]], "C_at_the_top": {"neighbours_A": {"Si": [1.89, 1.9, 1.99], "Ti": [1.99]}, "next_atom_beyond_those_A": 2.34, "Voronoi_volume_A3": 9.3, "Bader_charge_e": -2.46}, "top_over_its_two_ends_eV": {"r²SCAN+rVV10": [0.99, 0.07]}, "top_over_the_lowest_form_eV": {"r²SCAN+rVV10": 0.99}}], "lowest_route_in_any_direction": {"hops_in_a_repeat": 6, "repeat_A": 4.77, "highest_hop": 2, "migration_barrier_eV": {"r²SCAN+rVV10": 0.99, "rev-vdW-DF2": 0.85, "RPBE+D4": 1.0}}}], "at_the_interface": [{"defect": "C as an interstitial", "searched": {"PET-MAD": {"starts": 205, "forms": 88, "paths": 553}, "r²SCAN+rVV10": {"forms": 26, "paths": 23, "further_tops_looked_at": 27}}, "forms": [{"form": "A", "C": {"height_A": -1.39, "neighbours_A": {"Si": [1.8, 1.8], "Ti": [2.12, 2.26, 2.3]}, "next_atom_beyond_those_A": 3.11, "Voronoi_volume_A3": 11.0, "Bader_charge_e": -2.53}, "atoms_between_sites": ["C", "Si"], "host_atoms_well_off_their_sites": 1, "over_the_lowest_form_eV": {"r²SCAN+rVV10": 0.0}}, {"form": "B", "C": {"height_A": -1.33, "neighbours_A": {"Si": [1.76, 1.79]}, "next_atom_beyond_those_A": 2.12, "Voronoi_volume_A3": 10.9, "Bader_charge_e": -2.6}, "atoms_between_sites": ["C", "Si"], "over_the_lowest_form_eV": {"r²SCAN+rVV10": 0.02}}, {"form": "C", "C": {"height_A": -1.33, "neighbours_A": {"Si": [1.76, 1.79]}, "next_atom_beyond_those_A": 2.12, "Voronoi_volume_A3": 10.9, "Bader_charge_e": -2.6}, "atoms_between_sites": ["C", "Si"], "over_the_lowest_form_eV": {"r²SCAN+rVV10": 0.04}}, {"form": "D", "C": {"height_A": -0.81, "neighbours_A": {"Si": [1.78, 1.82], "Ti": [1.94]}, "next_atom_beyond_those_A": 2.75, "Voronoi_volume_A3": 12.2, "Bader_charge_e": -2.21}, "over_the_lowest_form_eV": {"r²SCAN+rVV10": 0.85}}, {"form": "E", "C": {"height_A": -0.96, "neighbours_A": {"Si": [1.89, 1.93], "Ti": [1.95, 1.97]}, "next_atom_beyond_those_A": 2.81, "Voronoi_volume_A3": 11.5, "Bader_charge_e": -2.15}, "over_the_lowest_form_eV": {"r²SCAN+rVV10": 1.16}}, {"form": "F", "C": {"height_A": -1.97, "neighbours_A": {"Si": [1.85, 2.0, 2.06], "Ti": [2.27, 2.42, 2.46]}, "next_atom_beyond_those_A": 2.79, "Voronoi_volume_A3": 11.1, "Bader_charge_e": -2.34, "moment_muB": 0.0}, "antisites": ["C on Si"], "atoms_between_sites": ["Si"], "host_atoms_well_off_their_sites": 1, "over_the_lowest_form_eV": {"r²SCAN+rVV10": 1.18}}, {"form": "G", "C": {"height_A": -1.24, "neighbours_A": {"Si": [1.79, 1.96, 2.03], "Ti": [1.96]}, "next_atom_beyond_those_A": 2.92, "Voronoi_volume_A3": 11.4, "Bader_charge_e": -2.29}, "over_the_lowest_form_eV": {"r²SCAN+rVV10": 1.52}}, {"form": "H", "C": {"height_A": -0.78, "neighbours_A": {"Si": [1.82, 1.96], "Ti": [2.0, 2.03]}, "next_atom_beyond_those_A": 2.82, "Voronoi_volume_A3": 11.0, "Bader_charge_e": -2.23}, "over_the_lowest_form_eV": {"r²SCAN+rVV10": 1.52}}, {"form": "I", "C": {"height_A": -2.1, "neighbours_A": {"Si": [1.81, 1.94, 1.95], "Ti": [2.1]}, "next_atom_beyond_those_A": 2.49, "Voronoi_volume_A3": 10.4, "Bader_charge_e": -2.53}, "atoms_between_sites": ["C", "Si"], "host_atoms_well_off_their_sites": 1, "over_the_lowest_form_eV": {"r²SCAN+rVV10": 1.57}}], "main_hops": [{"hop": 1, "between_forms": ["I", "D"], "atoms_that_move_A": [["C", 1.4]], "C_at_the_top": {"height_A": -1.75, "neighbours_A": {"Si": [1.81, 1.92, 2.06], "Ti": [2.0]}, "next_atom_beyond_those_A": 2.93, "Voronoi_volume_A3": 11.3, "Bader_charge_e": -2.35}, "top_over_its_two_ends_eV": {"r²SCAN+rVV10": [0.1, 0.82]}, "top_over_the_lowest_form_eV": {"r²SCAN+rVV10": 1.67}}, {"hop": 2, "between_forms": ["G", "A"], "atoms_that_move_A": [["C", 1.72], ["Si", 1.17]], "C_at_the_top": {"height_A": -1.37, "neighbours_A": {"Si": [1.76, 2.03], "Ti": [1.91]}, "next_atom_beyond_those_A": 2.45, "Voronoi_volume_A3": 11.9, "Bader_charge_e": -2.0}, "top_over_its_two_ends_eV": {"r²SCAN+rVV10": [0.19, 1.71]}, "top_over_the_lowest_form_eV": {"r²SCAN+rVV10": 1.71}}, {"hop": 3, "between_forms": ["E", "H"], "atoms_that_move_A": [["C", 1.03], ["Si", 0.81]], "C_at_the_top": {"height_A": -0.68, "neighbours_A": {"Si": [1.81], "Ti": [1.95, 1.96]}, "next_atom_beyond_those_A": 2.54, "Voronoi_volume_A3": 11.8, "Bader_charge_e": -1.83}, "top_over_its_two_ends_eV": {"r²SCAN+rVV10": [0.56, 0.2]}, "top_over_the_lowest_form_eV": {"r²SCAN+rVV10": 1.72}}, {"hop": 4, "between_forms": ["I", "F"], "atoms_that_move_A": [["Si", 1.11], ["C", 1.03]], "C_at_the_top": {"height_A": -1.9, "neighbours_A": {"Si": [1.84, 2.01, 2.24, 2.39], "Ti": [2.01]}, "next_atom_beyond_those_A": 2.72, "Voronoi_volume_A3": 11.1, "Bader_charge_e": -2.11}, "top_over_its_two_ends_eV": {"r²SCAN+rVV10": [0.21, 0.59]}, "top_over_the_lowest_form_eV": {"r²SCAN+rVV10": 1.77}}], "lowest_route_along_[110]": {"hops_in_a_repeat": 15, "repeat_A": {"[110]": 7.1, "the normal to [110]": 4.12}, "highest_hop": 4, "migration_barrier_eV": {"r²SCAN+rVV10": 1.77, "rev-vdW-DF2": 1.55}}, "lowest_route_along_the_normal_to_[110]": {"hops_in_a_repeat": 15, "repeat_A": {"[110]": 7.1, "the normal to [110]": 4.12}, "highest_hop": 4, "migration_barrier_eV": {"r²SCAN+rVV10": 1.77, "rev-vdW-DF2": 1.55}}}], "result": {"in the perfect crystal": {"migration_barrier_eV": {"r²SCAN+rVV10": 0.99, "rev-vdW-DF2": 0.85, "RPBE+D4": 1.0}}, "along [110]": {"migration_barrier_eV": {"r²SCAN+rVV10": 1.77, "rev-vdW-DF2": 1.55}}, "along the normal to [110]": {"migration_barrier_eV": {"r²SCAN+rVV10": 1.77, "rev-vdW-DF2": 1.55}}, "segregation_energy_eV_negative_if_bound": {"r²SCAN+rVV10": -1.57, "rev-vdW-DF2": -1.42, "RPBE+D4": -1.46}, "easiest_top_over_the_lowest_state_in_the_perfect_crystal_eV": {"r²SCAN+rVV10": 0.2, "rev-vdW-DF2": 0.14}, "easiest_direction_less_the_perfect_crystal_eV": {"r²SCAN+rVV10": 0.78, "rev-vdW-DF2": 0.7}, "agreement": "The methods agree on the sign. In r²SCAN+rVV10 and rev-vdW-DF2 the migration barrier is higher along the interface. They span 0.08 eV, or 10% of the largest.", "with_the_segregation_energy_counted": {"about": "That difference plus the segregation energy is the change in the activation energy of the flux that this defect carries, while it's dilute and in equilibrium with the perfect crystal. A strongly bound one soon fills its sites, and then gains less. Another defect may carry more.", "easiest_direction_less_the_perfect_crystal_eV": {"r²SCAN+rVV10": -0.79, "rev-vdW-DF2": -0.72}, "agreement": "The methods agree on the sign. In r²SCAN+rVV10 and rev-vdW-DF2 that flux has a lower activation energy along the interface. They span 0.07 eV, or 9% of the largest."}, "log10_rates": {"about": "The common logarithm of (kT/h) exp(−E/kT), per second, with that migration barrier as E. The prefactor is assumed, and entropies and correlation are left out, so it may be off by a few powers of ten. It's for a defect that is already there.", "at_100_C": {"easiest direction": {"r²SCAN+rVV10": -11.0, "rev-vdW-DF2": -8.0, "spread": 3.0}, "perfect crystal": {"r²SCAN+rVV10": -0.5, "rev-vdW-DF2": 1.4, "RPBE+D4": -0.6, "spread": 2.0}}, "at_400_C": {"easiest direction": {"r²SCAN+rVV10": -0.1, "rev-vdW-DF2": 1.5, "spread": 1.6}, "perfect crystal": {"r²SCAN+rVV10": 5.7, "rev-vdW-DF2": 6.8, "RPBE+D4": 5.7, "spread": 1.1}}}}, "structures": {"of": "C as an interstitial, at the interface, relaxed in r²SCAN+rVV10", "cell_A": [[7.103, 4.1253, 0.0], [-7.1453, 4.1253, 0.0], [0.7723, -0.3913, 22.6461]], "interface_at_z_A": 11.32, "symbols": "Ti Si Si Ti Si Si Ti Si Si C C C C C C C C C C C C C C C C C C C C C C C C Ti Si Si Ti Si Si Ti Si Si Ti Si Si Ti Si Si Ti Si Si Ti Si Si Ti Si Si Ti Si Si Ti Si Si Ti Si Si Ti Si Si Ti Si Si Ti Si Si Ti Si Si Ti Si Si Ti Si Si Ti Si Si C C C C C C C C C C C C C C C C C C C C C C C C C", "lowest_form_A": [[5.09, 2.51, 19.55], [-1.91, 3.84, 19.6], [0.21, 5.31, 19.6], [2.7, 6.63, 19.55], [2.84, 3.84, 19.6], [4.98, 5.29, 19.6], [0.35, 2.51, 19.55], [7.57, 3.85, 19.59], [2.6, 1.17, 19.6], [5.11, 3.87, 16.16], [3.92, 3.18, 16.2], [3.93, 1.81, 16.22], [2.75, 1.12, 16.25], [2.74, 3.87, 16.24], [1.55, 3.18, 16.24], [1.56, 1.81, 16.23], [0.37, 1.12, 16.19], [7.48, 3.87, 16.18], [6.3, 3.18, 16.14], [1.54, 5.94, 16.24], [0.35, 5.25, 16.19], [0.36, 3.87, 16.21], [-0.83, 3.18, 16.19], [-0.82, 1.81, 16.18], [5.1, 5.25, 16.18], [-0.84, 5.93, 16.16], [-2.02, 5.25, 16.19], [-2.02, 3.87, 16.21], [-3.2, 3.18, 16.25], [3.91, 5.93, 16.24], [2.73, 5.25, 16.25], [-4.39, 3.87, 16.27], [1.53, 7.31, 16.24], [-3.23, 4.56, 21.66], [-0.86, 3.16, 21.71], [-0.85, 5.96, 21.71], [1.52, 4.56, 21.66], [3.88, 3.16, 21.71], [3.9, 5.96, 21.7], [6.27, 4.56, 21.67], [1.49, 7.3, 21.7], [1.55, 1.84, 21.71], [-1.63, 4.95, 1.19], [-1.58, 2.21, 1.19], [0.71, 3.57, 1.19], [3.12, 4.95, 1.18], [3.17, 2.21, 1.18], [5.47, 3.56, 1.19], [0.76, 0.82, 1.18], [0.77, 6.34, 1.18], [-4.04, 3.57, 1.18], [-2.81, 2.88, 3.3], [-0.45, 1.5, 3.31], [-0.41, 4.28, 3.32], [1.94, 2.89, 3.31], [-2.87, 5.6, 3.31], [4.34, 4.27, 3.29], [-0.46, 7.01, 3.32], [1.89, 5.62, 3.29], [-5.15, 4.29, 3.3], [-0.45, 2.89, 5.44], [6.68, 4.29, 5.44], [1.92, 1.49, 5.43], [4.32, 2.88, 5.42], [-2.77, 4.28, 5.44], [-0.49, 5.62, 5.48], [1.91, 7.01, 5.4], [1.94, 4.3, 5.44], [4.3, 5.58, 5.4], [5.48, 4.9, 7.65], [-6.34, 3.66, 7.5], [0.75, 2.25, 7.55], [-4.02, 4.92, 7.64], [-1.63, 3.49, 7.63], [-1.7, 6.26, 7.56], [0.73, 4.98, 7.64], [3.06, 3.44, 7.48], [-3.87, 2.32, 7.43], [0.93, 0.96, 9.68], [3.17, 5.03, 9.36], [-4.57, 3.18, 9.65], [-1.87, 4.88, 9.72], [-1.44, 2.26, 9.84], [0.71, 3.49, 9.65], [5.08, 4.01, 10.76], [3.18, 2.52, 9.76], [-0.26, 6.9, 9.43], [3.9, 4.53, 12.88], [2.71, 5.22, 12.98], [2.72, 2.46, 12.93], [1.54, 3.15, 12.98], [1.53, 4.53, 12.96], [0.34, 5.21, 12.86], [0.35, 2.46, 12.99], [-0.84, 3.15, 12.96], [6.28, 4.52, 12.83], [5.09, 5.22, 12.88], [0.34, 6.58, 12.86], [-0.85, 7.27, 12.75], [-0.85, 4.52, 12.83], [-2.04, 5.2, 12.76], [-2.02, 2.47, 12.98], [-3.21, 3.15, 13.03], [-2.04, 6.58, 12.68], [3.9, 3.15, 12.78], [-3.22, 4.52, 12.95], [-4.41, 5.21, 13.0], [2.7, 6.58, 13.04], [1.51, 7.27, 13.0], [-5.59, 4.52, 13.0], [0.37, 1.09, 12.94], [3.12, 8.98, 9.94]], "top_of_the_easiest_route_A": [[5.09, 2.51, 19.55], [-1.91, 3.84, 19.6], [0.21, 5.31, 19.6], [2.7, 6.63, 19.55], [2.84, 3.84, 19.6], [4.98, 5.29, 19.6], [0.35, 2.51, 19.55], [7.57, 3.85, 19.59], [2.6, 1.17, 19.6], [5.11, 3.87, 16.16], [3.92, 3.18, 16.2], [3.93, 1.81, 16.22], [2.75, 1.12, 16.25], [2.74, 3.87, 16.24], [1.55, 3.18, 16.24], [1.56, 1.81, 16.23], [0.37, 1.12, 16.19], [7.48, 3.87, 16.18], [6.3, 3.18, 16.14], [1.54, 5.94, 16.24], [0.35, 5.25, 16.19], [0.36, 3.87, 16.21], [-0.83, 3.18, 16.19], [-0.82, 1.81, 16.18], [5.1, 5.25, 16.18], [-0.84, 5.93, 16.16], [-2.02, 5.25, 16.19], [-2.02, 3.87, 16.21], [-3.2, 3.18, 16.25], [3.91, 5.93, 16.24], [2.73, 5.25, 16.25], [-4.39, 3.87, 16.27], [1.53, 7.31, 16.24], [-3.23, 4.56, 21.66], [-0.86, 3.16, 21.71], [-0.85, 5.95, 21.71], [1.52, 4.56, 21.66], [3.89, 3.16, 21.7], [3.91, 5.95, 21.7], [6.27, 4.56, 21.67], [1.49, 7.29, 21.7], [1.55, 1.83, 21.71], [-1.62, 4.95, 1.18], [-1.56, 2.2, 1.18], [0.72, 3.57, 1.18], [3.13, 4.95, 1.18], [3.18, 2.2, 1.17], [5.48, 3.56, 1.18], [0.78, 0.82, 1.17], [0.78, 6.33, 1.18], [-4.02, 3.57, 1.17], [-2.79, 2.87, 3.28], [-0.44, 1.48, 3.3], [-0.4, 4.27, 3.3], [1.95, 2.89, 3.28], [-2.84, 5.61, 3.29], [4.36, 4.27, 3.29], [-0.44, 7.0, 3.31], [1.9, 5.61, 3.29], [-5.14, 4.27, 3.28], [-0.42, 2.87, 5.43], [6.71, 4.27, 5.44], [1.94, 1.5, 5.38], [4.34, 2.89, 5.41], [-2.74, 4.26, 5.38], [-0.43, 5.61, 5.46], [1.94, 7.0, 5.4], [1.98, 4.3, 5.42], [4.29, 5.59, 5.43], [5.52, 4.94, 7.61], [-6.26, 3.64, 7.5], [0.8, 2.2, 7.54], [-3.95, 4.97, 7.47], [-1.65, 3.49, 7.6], [-1.68, 6.26, 7.5], [0.77, 4.88, 7.64], [3.11, 3.5, 7.5], [-3.88, 2.37, 7.5], [0.77, 0.87, 9.67], [3.05, 5.16, 9.44], [-4.14, 3.72, 9.7], [-1.85, 4.95, 9.72], [-1.36, 2.37, 9.78], [0.71, 4.53, 10.16], [5.04, 3.97, 10.7], [3.1, 2.26, 9.62], [-0.3, 6.87, 9.35], [3.91, 4.54, 12.89], [2.72, 5.23, 13.09], [2.74, 2.48, 12.93], [1.55, 3.16, 13.07], [1.54, 4.54, 13.17], [0.35, 5.23, 13.13], [0.37, 2.47, 12.99], [-0.83, 3.16, 13.02], [6.3, 4.54, 12.72], [5.1, 5.23, 12.8], [0.35, 6.6, 12.98], [-0.84, 7.28, 12.77], [-0.83, 4.54, 13.04], [-2.02, 5.22, 12.85], [-2.01, 2.48, 12.94], [-3.2, 3.16, 12.99], [-2.03, 6.6, 12.71], [3.92, 3.17, 12.8], [-3.2, 4.54, 12.9], [-4.4, 5.23, 12.9], [2.72, 6.6, 13.06], [1.53, 7.29, 12.99], [-5.58, 4.54, 12.88], [0.38, 1.11, 12.81], [0.96, 2.85, 9.43]]}, "notes_on_the_results": {"doubts": ["For C as an interstitial, at the interface: its route along [110] passes a form with an atom on another element's site, and such routes weren't sought systematically.", "For C as an interstitial, at the interface: its route along the normal to [110] passes a form with an atom on another element's site, and such routes weren't sought systematically.", "For C as an interstitial, at the interface: its lowest form also has Si of the clean cell over 0.7 Å from any site, as when the guest pushes an atom aside or takes its place, or the other material flexes.", "For C as an interstitial, at the interface: in RPBE+D4, the point that the search took for its top along [110] lies under its lowest form or another point of that route, so no barrier is given, nor any value that this route might decide.", "For C as an interstitial, at the interface: in RPBE+D4, the program warns that its dispersion energy at its highest point along [110] may not compare with other structures'.", "For C as an interstitial, at the interface: in RPBE+D4, the point that the search took for its top along the normal to [110] lies under its lowest form or another point of that route, so no barrier is given, nor any value that this route might decide.", "For C as an interstitial, at the interface: in RPBE+D4, the program warns that its dispersion energy at its highest point along the normal to [110] may not compare with other structures'."]}, "run_times": ["r²SCAN+rVV10 stresses of the perfect crystal, for its lattice, in the DFT code (6 atoms): 131 s on 16 vCPUs (AMD EPYC).", "search for forms and paths on the learned potential PET-MAD (112 atoms): 7,108 s on 16 vCPUs (AMD EPYC).", "r²SCAN+rVV10 relaxations of forms, paths and saddles in the DFT code, 18 runs (112 atoms): 16 to 159 s each on one H100.", "force constants on the learned potential PET-MAD, from which DFT's optimiser starts, 12 runs (112 atoms): 40 to 203 s each on 8 vCPUs (AMD EPYC, Intel Xeon).", "search for forms and paths on the learned potential PET-MAD, 28 runs (97 to 112 atoms): 20 to 1,597 s each on 8 vCPUs (AMD EPYC, Intel Xeon).", "r²SCAN+rVV10 single point, with a search for lower electronic states, in the DFT code, 19 runs (96 to 112 atoms): 269 to 825 s each on 8 vCPUs (AMD EPYC, AMD EPYC 9755).", "rev-vdW-DF2 stresses of the perfect crystal, for its lattice, in the DFT code (6 atoms): 64 s on 16 vCPUs (AMD EPYC).", "rev-vdW-DF2 single point, with a search for lower electronic states, in the DFT code, 9 runs (96 to 112 atoms): 187 to 363 s each on 8 vCPUs (AMD EPYC, AMD EPYC 9755).", "RPBE+D4 stresses of the perfect crystal, for its lattice, in the DFT code (6 atoms): 67 s on 16 vCPUs (AMD EPYC).", "RPBE+D4 single point, with a search for lower electronic states, in the DFT code, 9 runs (96 to 112 atoms): 155 to 284 s each on 8 vCPUs (AMD EPYC, AMD EPYC 9755).", "r²SCAN+rVV10 relaxations of forms, paths and saddles in the DFT code, 17 runs (97 atoms): 37 to 2,188 s each on 8 vCPUs (AMD EPYC, AMD EPYC 9755)."]}